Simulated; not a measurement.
{"series": "Core-level shifts of P in bulk 2H-WSe₂", "what_changes": "its site, its partner and the charge", "about": "These values are gathered from the members' own records, and the series may have further members that aren't given here. A pair of members is compared in the methods that have both. The methods disagree on it if two put it in opposite orders, each by more than any stated margin, and it's otherwise too close to tell if one is within that margin. Signs are counted likewise. A percentage is null where the mean size is within the margin. Agreement between methods doesn't show that they're right.", "quantities": [{"quantity": "its P 2p shift, against the line of P_Se(-1) in the same crystal, in eV", "methods_and_checks": ["Each is a ΔSCF shift in VASP, with a whole core hole, on r²SCAN's structure in a cell of 120 sites, and is positive for a higher binding energy. A small v is a vacancy. This method missed its lab check: r²SCAN's shifts of hosts' atoms were a mean 56% off those measured for the same bonds at surfaces, at interfaces and in films, mostly too large at charged defects and too small at neutral ones, and its shifts of guests were 89% off. That of Si–H in silicon had the wrong sign, and no metal's line was checked. In our tests on a few gas molecules, the frozen core of this PAW file for P made P 2p shifts about 8% larger than all-electron ΔSCF's in PySCF."], "members": [{"member": "Cl_Se–P_Se(0)", "note": "The P has 3 W at 2.43 Å.", "r²SCAN": 0.48, "HSE06": 0.49, "PBEsol": 0.46}, {"member": "Mo_W–P_Se(-1)", "note": "The P has 2 W at 2.43 Å and 1 Mo at 2.44 Å.", "r²SCAN": 0.01, "HSE06": 0.02, "PBEsol": 0.01}, {"member": "N_Se–P_Se(0)", "note": "The P has 3 W at 2.40 to 2.43 Å.", "r²SCAN": 0.41, "HSE06": 0.45, "PBEsol": 0.38}, {"member": "O_Se–P_Se(-1)", "note": "The P has 3 W at 2.44 Å and 1 O at 2.81 Å.", "r²SCAN": 0.04, "HSE06": 0.05, "PBEsol": 0.04}, {"member": "P_Se–H_i(0)", "note": "The P has 1 H at 1.41 Å, 3 W at 2.38 Å and 1 Se at 3.05 Å.", "r²SCAN": 1.75, "HSE06": 1.76, "PBEsol": 1.59}, {"member": "P_Se–Re_W(0)", "note": "The P has 1 Re at 2.42 Å and 2 W at 2.43 Å.", "r²SCAN": 0.65, "HSE06": 0.67, "PBEsol": 0.62}, {"member": "P_Se–v_Se(-1)", "note": "The P has 3 W at 2.42 to 2.46 Å.", "r²SCAN": 0.04, "HSE06": 0.04, "PBEsol": 0.04}], "agreement": {"margin": 0.1, "all methods": {"on_each_member's_sign": {"agree": 4, "disagree": 0, "too_close_to_tell": 3}, "on_each_pair's_order": {"agree": 17, "disagree": 0, "too_close_to_tell": 4}}, "HSE06 against r²SCAN": {"on_each_member's_sign": {"agree": 4, "disagree": 0, "too_close_to_tell": 3}, "on_each_pair's_order": {"agree": 17, "disagree": 0, "too_close_to_tell": 4}, "mean_difference": 0.0143, "mean_absolute_difference_as_percent_of_the_mean_size": 3.0, "mean_absolute_difference_in_changes_between_members_as_percent_of_their_mean_size": 2.0}, "PBEsol against r²SCAN": {"on_each_member's_sign": {"agree": 4, "disagree": 0, "too_close_to_tell": 3}, "on_each_pair's_order": {"agree": 17, "disagree": 0, "too_close_to_tell": 4}, "mean_difference": -0.0343, "mean_absolute_difference_as_percent_of_the_mean_size": 7.1, "mean_absolute_difference_in_changes_between_members_as_percent_of_their_mean_size": 8.3}}}]}